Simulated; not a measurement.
{"formula": "Li3PdGa3O8", "space_group": "R-3m", "property": "effective masses", "method": {"name": "r²SCAN without spin–orbit coupling or phonons, as the bare bands' conductivity masses, averaged over each edge's carriers at 300 K", "program": "The DFT code and BoltzTraP2 26.3.1"}, "notes": ["A carrier's mass is the harmonic mean over directions.", "The distance to the next band is the least at one k-point, among the states within 0.1 eV of the edge.", "Coordinates of k are in the reciprocal axes of the conventional cell.", "The remaining notes are on the crystal's structure and ground state.", "In our tests on compounds of Rh, Ir, Pd, Pt or Au with oxygen or a halogen, the gap in r²SCAN was typically 30 to 50% narrower than HSE06's, which may itself be too wide."], "caution": "Some of these results are doubtful; see the notes after them.", "structure": {"cell": {"a": 5.877, "c": 14.457}, "sites": [["Li", "9d", 0.5, 0, 0.5], ["Pd", "3a", 0, 0, 0], ["Ga", "9e", 0.5, 0, 0], ["O", "6c", 0, 0, 0.2589], ["O", "18h", 0.1658, 0.8342, 0.0728]], "relaxed_in": "r²SCAN", "starting_structure": "a guess, made by putting other elements into a known structure and scaling its cell"}, "values": {"electron_mass_mₑ": 0.93, "electron_masses_by_direction_mₑ": {"in the ab plane": 0.79, "along c": 1.4}, "electron_density_of_states_mass_mₑ": 1.9, "effective_density_of_conduction_states_at_300_K_per_cm3": 6.8e+19, "conduction_bottom_at": "zone-boundary point k = (0, 0.5, 1)", "distance_to_the_next_conduction_band_eV": 0.86, "hole_mass_mₑ": 3.0, "hole_masses_by_direction_mₑ": {"in the ab plane": 3.0, "along c": 3.1}, "hole_density_of_states_mass_mₑ": 3.7, "effective_density_of_valence_states_at_300_K_per_cm3": 1.8e+20, "valence_top_at": "Γ", "distance_to_the_next_valence_band_eV": 0.0}, "ground_state": {"method": "r²SCAN", "program": "dft", "energy_above_hull_meV_per_atom": 45, "magnetic_order": "none"}, "notes_on_the_results": {"on_the_method": {"known_error": "We have no test on bands as narrow as its holes', whose masses depend strongly on the functional, and whose real carriers often hop as small polarons."}}, "run_times": {"this_property": ["r²SCAN single point with band energies, 2 runs (15 atoms, 4×4×4 k-mesh): 9 s (bands at 44 k-points) and 10 s (bands at 6 k-points) on 4 vCPUs.", "r²SCAN single point with band energies, 4 runs (15 atoms, 4×4×4 k-mesh): from 9 s (bands at 320 k-points) to 17 s (bands at 223 k-points) on 16 vCPUs (Intel Xeon), summing to 52 s.", "BoltzTraP2, band interpolation and Boltzmann transport (15 atoms, 4 bands, 507 irreducible k-points): 24 s on 4 vCPUs (AMD EPYC).", "Together these used 17 vCPU-minutes."]}}